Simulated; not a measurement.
{"formula": "LaMgB3O7", "space_group": "Cmme", "property": "effective masses", "method": {"name": "r²SCAN without spin–orbit coupling or phonons, as the bare bands' conductivity masses, averaged over each edge's carriers at 300 K", "program": "The DFT code and BoltzTraP2 26.3.1"}, "notes": ["A carrier's mass is the harmonic mean over directions.", "The distance to the next band is the least at one k-point, among the states within 0.1 eV of the edge.", "Coordinates of k are in the reciprocal axes of the conventional cell.", "The remaining notes are on the crystal's structure and ground state.", "The gap in r²SCAN is typically 20 to 30% too narrow, by our tests."], "caution": "Some of these results are doubtful; see the notes after them.", "values": {"electron_mass_mₑ": 3.1, "electron_masses_by_direction_mₑ": {"along c": 1.2, "along b": 9.4, "along a": 19}, "electron_density_of_states_mass_mₑ": 8.5, "effective_density_of_conduction_states_at_300_K_per_cm3": 6.3e+20, "conduction_bottom_at": "Γ", "distance_to_the_next_conduction_band_eV": 0.0, "hole_mass_mₑ": 4.6, "hole_masses_by_direction_mₑ": {"along b": 2.8, "along a": 4.8, "along c": 12}, "hole_density_of_states_mass_mₑ": 8.8, "effective_density_of_valence_states_at_300_K_per_cm3": 6.6e+20, "valence_top_at": "near k = (0.22, 0, 0)", "distance_to_the_next_valence_band_eV": 0.0}, "structure": {"cell": {"a": 8.055, "b": 11.858, "c": 4.594}, "sites": [["La", "4e", 0.25, 0.25, 0], ["Mg", "4c", 0, 0, 0], ["B", "4b", 0.25, 0, 0.5], ["B", "8m", 0, 0.135, 0.4589], ["O", "4g", 0, 0.25, 0.3239], ["O", "8m", 0, 0.1385, 0.7629], ["O", "16o", 0.1476, 0.0755, 0.3158]], "relaxed_in": "r²SCAN", "starting_structure": "a guess, made by putting other elements into another crystal's structure, and relaxing or resizing it with learned potentials"}, "ground_state": {"method": "r²SCAN", "program": "dft", "energy_above_hull_meV_per_atom": 1, "magnetic_order": "none"}, "notes_on_the_results": {"notes": ["The valence band comes within 0.02 eV of its top at Γ too."], "on_the_method": {"known_error": "We have no test on bands as narrow as its electrons' and holes', whose masses depend strongly on the functional, and whose real carriers often hop as small polarons."}}, "run_times": {"this_property": ["r²SCAN single point with band energies, 5 runs (24 atoms, 54 k-points): from 10 s (bands at 52 k-points) to 20 s (bands at 320 k-points) on 16 vCPUs (AMD EPYC), summing to 77 s.", "r²SCAN single point with band energies (24 atoms, 54 k-points, bands at 2 k-points): 9 s on 4 vCPUs (AMD EPYC).", "BoltzTraP2, band interpolation and Boltzmann transport (24 atoms, 14 bands, 550 irreducible k-points): 8 s on 4 vCPUs (AMD EPYC).", "Together these used 22 vCPU-minutes."]}}